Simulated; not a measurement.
{"series": "Pairs of an interstitial H with a defect on a site of Al in θ-Al2O3, at the charge -2", "what_changes": "the partner", "about": "These values are gathered from the members' own records, and the series may have further members that aren't given here. A pair of members is compared in the methods that have both. The methods disagree on it if two put it in opposite orders, each by more than any stated margin, and it's otherwise too close to tell if one is within that margin. Signs are counted likewise. A percentage is null where the mean size is within the margin. Agreement between methods doesn't show that they're right.", "quantities": [{"quantity": "the relaxation volume with the Fermi level tied to the valence band's edge, in Å³", "methods_and_checks": ["Plane-wave PAW DFT, from supercells' stresses, with each method on its own lattice. Against measurements, and as a share of their mean size, HSE06 missed the volumes of 12 dopants in Si, Ge, GaAs and diamond by 20% on average, the pressure shifts of 16 levels in Si, Ge, GaAs and InP by 19%, and the traceless dipoles of 6 defects in Si and diamond by 26%, with every clear sign right. Most of those levels' shifts are largely the band's own. No other host was checked, and so no oxide or nitride."], "members": [{"member": "Mg on a site of Al", "note": "In the search this pair lay above its separated parts at every Fermi level, so it isn't bound, and would last only while they can't move.", "HSE06": 11.4, "DD-r²SCAN": 11.0, "r²SCAN": 11.4, "HSEsol": 11.1}, {"member": "a vacancy of Al", "HSE06": -1.5, "DD-r²SCAN": -2.0, "r²SCAN": -1.8}], "agreement": {"margin": 0.7, "all methods": {"on_each_member's_sign": {"agree": 2, "disagree": 0}, "on_each_pair's_order": {"agree": 1, "disagree": 0}}, "DD-r²SCAN against HSE06": {"on_each_member's_sign": {"agree": 2, "disagree": 0}, "on_each_pair's_order": {"agree": 1, "disagree": 0}, "mean_difference": -0.45, "mean_absolute_difference_as_percent_of_the_mean_size": 7.0, "mean_absolute_difference_in_changes_between_members_as_percent_of_their_mean_size": 0.8}, "r²SCAN against HSE06": {"on_each_member's_sign": {"agree": 2, "disagree": 0}, "on_each_pair's_order": {"agree": 1, "disagree": 0}, "mean_difference": -0.15, "mean_absolute_difference_as_percent_of_the_mean_size": 2.3, "mean_absolute_difference_in_changes_between_members_as_percent_of_their_mean_size": 2.3}}}]}